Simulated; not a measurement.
{"formula": "Ac3ONSe2", "space_group": "C2/m", "property": "Bader charges", "method": {"name": "r²SCAN+rVV10, with Bader's analysis of the density", "program": "our DFT code", "known_error": "In our tests on over 100 crystals, our DFT code's and VASP's mean charges of an element differed by 0.01 e in the median, and by about 0.3 e at most, in perchlorates, where our DFT code's match a calculation with all the electrons."}, "notes": ["Sites are numbered by element in the order of the structure's list, and are given only where an element's atoms differ by 0.05 e or more.", "A Bader charge is not an oxidation state: in a salt it's usually smaller, and in an alloy it also counts how the atoms share the space.", "Our own script averages the atoms' charges, and gives any maximum of the density on a bond between two like atoms of a non-metal or metalloid to those atoms.", "The values leave out spin–orbit coupling.", "The remaining notes are on the crystal's structure and ground state.", "The gap in r²SCAN+rVV10 is typically 20 to 30% too narrow, by our tests."], "values": {"mean_charges_e": {"Ac": 2.03, "O": -1.45, "N": -1.85, "Se": -1.4}, "charges_of_unlike_sites_e": {"Ac1": 2.1, "Ac2": 1.92, "Ac3": 2.08}, "mean_basin_volumes_Å3": {"Ac": 25.0, "O": 16.3, "N": 18.3, "Se": 36.9}}, "structure": {"cell": {"a": 16.685, "b": 4.283, "c": 10.265, "beta": 92.09}, "sites": [["Ac", "4i", 0.0234, 0, 0.2804], ["Ac", "4i", 0.2113, 0, 0.6715], ["Ac", "4i", 0.386, 0, 0.0425], ["O", "4i", 0.4763, 0, 0.8481], ["N", "4i", 0.1106, 0, 0.8215], ["Se", "4i", 0.2012, 0, 0.1617], ["Se", "4i", 0.3859, 0, 0.4966]], "relaxed_in": "r²SCAN+rVV10", "starting_structure": "a guess, made by putting other elements into another crystal's structure, and relaxing or resizing it with learned potentials"}, "ground_state": {"method": "r²SCAN+rVV10", "program": "our DFT code", "energy_above_hull_meV_per_atom": 19, "magnetic_order": "none"}, "run_times": {"this_property": ["Our DFT code, r²SCAN+rVV10 single point with Bader charges (14 atoms, 108 k-points): 33 s on 16 vCPUs (Intel Xeon)."]}}